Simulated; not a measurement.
{"formula": "SrPd9Ga2", "space_group": "I4_1/amd", "property": "Bader charges", "method": {"name": "r²SCAN, with Bader's analysis of the density", "program": "our DFT code", "known_error": "In our tests on over 100 crystals, our DFT code's and VASP's mean charges of an element differed by 0.01 e in the median, and by about 0.3 e at most, in perchlorates, where our DFT code's match a calculation with all the electrons."}, "notes": ["A Bader charge is not an oxidation state: in a salt it's usually smaller, and in an alloy it also counts how the atoms share the space.", "Our own script averages the atoms' charges, and gives any maximum of the density on a bond between two like atoms of a non-metal or metalloid to those atoms.", "Electrons between the atoms, as in an electride, count as an atom's unless the density has a maximum there."], "structure": {"origin_choice": 2, "cell": {"a": 10.834, "c": 6.818}, "sites": [["Sr", "4a", 0, 0.75, 0.125], ["Pd", "4b", 0, 0.25, 0.375], ["Pd", "32i", 0.1236, 0.0516, 0.1843], ["Ga", "8d", 0, 0, 0.5]], "relaxed_in": "r²SCAN", "starting_structure": "a guess, made by putting other elements into another crystal's structure, and relaxing or resizing it with learned potentials"}, "values": {"mean_charges_e": {"Sr": 1.45, "Pd": -0.31, "Ga": 0.67}, "mean_basin_volumes_Å3": {"Sr": 18.1, "Pd": 17.6, "Ga": 11.9}}, "ground_state": {"method": "r²SCAN", "program": "our DFT code", "energy_above_hull_meV_per_atom": 0, "magnetic_order": "none"}, "run_times": {"this_property": ["Our DFT code, r²SCAN single point with Bader charges (24 atoms, 256 k-points): 35 s on 16 vCPUs (Intel Xeon)."]}}